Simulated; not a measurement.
{"material": "P4/mmm MnIr(112) on Cmc2₁ Bi₂SiO₅(110)", "family": "metals on semiconductors and insulators", "design": {"substrate": "Bi2SiO5", "film": "MnIr", "fit": 1}, "method": "One abrupt interface between two stoichiometric slabs in vacuum, at 0 K, with the film strained to the substrate. Indices are on the axes of each space group's standard setting. Each crystal was relaxed beforehand in r²SCAN+rVV10 in VASP. The learned potential PET-MAD ranked its faces and endings, and with D3 chose the arrangement, and but for magnetic metals and some other magnets set the film's thinning and inner displacements and each slab's far face, which DFT holds as they are. r²SCAN+rVV10 in our DFT code (PAW, 480 eV, dipole correction) relaxed up to 6 Å on each side of the interface, and the same atoms of each slab alone, for up to three pairs of endings. The values are those of the pair with the highest work of separation less the cost of its two cuts, which is the potential's less what the bare slabs gain in DFT. Band edges are those of the unstrained bulk crystals in HSE06, plus any spin–orbit shift, lined up by the atoms' potentials in each slab's middle, and followed to the interface along any field there. The spin–orbit shifts of Bi₂SiO₅ are HSE06's own, on that build. They're how far the whole zone's edges move, against the mean potential, when the coupling is turned on.", "check_against_measurements": {"summary": "The barriers were compared with published measurements on 249 pairs, whatever face was measured and with a pair's two barriers related by its measured gap, and were 0.45 eV off for electrons and 0.53 for holes (root mean square), with the largest misses on wide gaps. Their differences between two substrates under one metal beat predicting none, though for electrons only narrowly without the gaps of over 5 eV, but those between two metals on one substrate didn't: they were 0.44 eV off against 0.38, though 70% of those measured at 0.2 eV or more had the right sign. The works were compared with those of 62 pairs, mostly from liquid drops on ceramics or glass and then raised by 28% (the median by which the solid metals' calculated surface energies exceed their liquids' measured surface tensions), and were 0.76 J/m² too high on average, most of all on nitrides, SiC and diamond, and their differences were worse than predicting none (1.04 against 0.54 J/m²). The dipole is unchecked. Where two metals' barriers were calculated to differ by 0.65 eV or more, the measured difference was typically a third of that, so a ranking of metals is the calculation's, and may not hold in real contacts. The 25 electron barriers that were calculated at 0.6 eV or less, with 1.5 eV or more for holes, were 0.5 eV too low on average. About a fifth of the library was added after this comparison: most of its magnets, ordered alloys and semimetals, every crystal of over 24 atoms, and those with Pr, Nd or a noble gas. Eleven electron barriers with those metals, seven of them Cr's, were then 0.77 eV off, or 0.43 without Cr on BN, which was 2.2 eV too low. Three more were stopped unfinished.", "properties": {"electron barrier": {"bar": "missed, with an error in a change of substrate of 0.63 eV, against a bar of 0.40 and 1.31 for predicting no change", "least_change_taken_as_resolved": "0.65 eV"}, "hole barrier": {"bar": "missed, with an error in a change of substrate of 0.80 eV, against a bar of 0.40 and 1.71 for predicting no change", "least_change_taken_as_resolved": "0.8 eV"}}, "failed": {"a barrier's change between two metals on one substrate": "an error of 0.44 eV, against a bar of 0.40 and 0.38 for predicting no change", "work of separation": "an error in a change of 1.04 J/m², against a bar of 0.45 and 0.54 for predicting no change"}}, "known_limit": "Against measurements of liquid metals on crystals with a gap, this method's works of separation did worse than predicting no change. They are those of ideal, clean faces, and can be many times the measured ones, above all on diamond, SiC and nitrides. Our DFT code often warns that a k-mesh, which is shifted off Γ, lacks the crystal's symmetry. For 107 bulk crystals with that warning, the HSE06 gaps were within 0.1 eV of VASP's. Its effect on the slabs is untested.", "warnings": ["r²SCAN often makes a magnetic metal's moments too large, as it may MnIr's.", "Nothing tests how far the two crystals would react in time, or whether this interface could be grown. Other faces, endings or oxygen contents can give very different values."], "caution": "Some of these results are doubtful; see the notes after them.", "substrate": {"formula": "Bi2SiO5", "space_group": "Cmc2_1", "lattice_lengths_A": [15.134, 5.467, 5.31], "face": "(110)", "cells_in_the_ending": 1, "outer_planes_before_relaxing": "BiO, O₃ at 1.0 Å, Si at 1.4 Å, Bi at 1.7 Å", "on_the_relaxed_bare_face": "each element's outermost atom lies at a depth of 0.0 Å for Bi, 0.5 Å for O and 1.8 Å for Si", "hse06_gap_eV": 3.65, "r2scan_rvv10_gap_without_spin_orbit_coupling_eV": 3.26, "spin_orbit_coupling_included": true, "bare_ionisation_energy_eV": 5.96, "bare_electron_affinity_eV": 2.31}, "film": {"formula": "MnIr", "space_group": "P4/mmm", "lattice_lengths_A": [2.728, 2.728, 3.598], "face": "(112)", "cells_in_the_ending": 1, "outer_planes_before_relaxing": "MnIr, MnIr at 1.3 Å, MnIr at 2.6 Å", "on_the_relaxed_bare_face": "each element's outermost atom lies at a depth of 0.0 Å for Mn and 0.2 Å for Ir", "note": "The lattice lengths are the unstrained crystal's, and the bare levels the strained film's.", "bare_work_function_eV": 4.34}, "fit": "2 cells of MnIr(112) on 1 of Bi₂SiO₅(110), with [11-1] along [001], in 42.7 Å² and 100 atoms; the film is strained by +4.3% and +0.7% in the plane and −2.7% along its normal", "values": {"electron_barrier_eV": 1.23, "hole_barrier_eV": 2.42, "work_of_separation_J_per_m2": 1.9, "shortest_distance_across_A": 1.83, "interface_dipole_eV": 0.8}, "standard_errors": {}, "definitions": {"electron_barrier_eV": "The substrate's conduction edge less the Fermi level.", "hole_barrier_eV": "The Fermi level less the substrate's valence edge.", "work_of_separation_J_per_m2": "The energy to part the interface into two relaxed slabs, with the film still strained.", "shortest_distance_across_A": "The shortest distance between an atom of the substrate and one of the film.", "interface_dipole_eV": "How far joining raises the film's levels against the substrate's, from where a common vacuum level puts them."}, "search": ["the learned potential PET-MAD, with D3's dispersion, relaxed 32 placings, and has a work of separation of 2.68 J/m² for this one", "Bi₂SiO₅ ends, before relaxing and in one cell of its face, in BiO, O₃ at 1.0 Å, Si at 1.4 Å, Bi at 1.7 Å", "MnIr ends, before relaxing and in one cell of its face, in MnIr, MnIr at 1.3 Å, MnIr at 2.6 Å", "MnIr's (112) is (101) on the fcc-like axes that are often used for it", "the potential has no spin, and was given V in place of Mn", "in the search, magnetic MnIr kept its bulk's structure throughout"], "other_endings": [], "bonding": "shortest distance across 1.83 Å (Mn–O, the film's atom first); contacts within 1.17 times their covalent radii and 0.7 Å of both atoms' shortest: Mn–O 9.4 per nm² at 1.83–2.29 Å, Ir–O 4.7 per nm² at 2.05–2.08 Å, Ir–Bi 9.4 per nm² at 2.66–3.31 Å, Mn–Si 2.3 per nm² at 2.79 Å, Mn–Bi 2.3 per nm² at 3.07 Å", "magnetism": ["bulk MnIr is antiferromagnetic, with 3.4 µB on Mn, which came lowest from 6 collinear starts in VASP's r²SCAN before it was relaxed, by 252 meV for each magnetic atom; longer and non-collinear orders weren't tried, and the real crystal's may differ", "in our DFT code's spheres, which differ from VASP's, its magnetic atoms nearest the interface have 2.9 to 3.7 µB on Mn, against 4.0 µB on Mn at the bare face; inside the slab they have 3.4 µB on Mn", "MnIr's cells are counted as magnetic ones, and its slab's moments needn't cancel", "with spins started as in the bulk, the joined cell has 7.0 µB, and its parts 7.2"], "moments_of_the_structures_atoms_bohr_magnetons": [-0.0, 0.0, -0.0, -0.0, 0.0, -0.0, -0.0, 0.0, -0.0, 0.0, 0.0, -0.0, 0.0, -0.0, -0.0, 0.0, -0.0, -0.0, -0.0, 0.0, 0.0, -0.0, -0.0, 0.0, 0.0, -0.0, 0.0, 0.0, 0.0, 0.0, 0.0, 0.0, 0.0, 0.0, 0.0, 0.0, 0.0, 0.0, 0.0, 0.0, 0.0, 0.0, 0.0, 0.0, 0.0, 0.0, 0.0, 0.0, 0.0, -0.0, 0.0, 0.0, 0.0, 0.0, 0.0, -0.0, 0.0, 0.01, 0.0, 0.02, -0.05, -0.04, 0.01, -0.01, 3.96, 0.01, -3.65, 0.01, 3.43, -0.01, -3.43, -0.05, 3.42, 0.03, -3.46, -0.07, 3.3, -0.02, -3.65, 0.06, 2.88, -0.11, 3.96, -0.01, -3.65, 0.0, 3.42, -0.01, -3.43, -0.05, 3.42, 0.08, -3.5, -0.05, 3.46, -0.03, -3.62, 0.09, 3.72, 0.02], "structure": {"cell_A": [[5.31, 0.0, 0.0], [0.0, 8.046, 0.0], [0.0, 0.0, 46.08]], "symbols": "Bi O O O O Si Bi O O Bi Si O O O O Bi Bi O O O O Si Bi O O Bi Si O O O O Bi Bi O O O O Si Bi O O Bi Si O O O O Bi Bi O O O O Si Bi O O Bi Si O O O O Bi Mn Ir Mn Ir Mn Ir Mn Ir Mn Ir Mn Ir Mn Ir Mn Ir Mn Ir Mn Ir Mn Ir Mn Ir Mn Ir Mn Ir Mn Ir Mn Ir Mn Ir Mn Ir", "substrate_atoms": 64, "positions_from_the_learned_potential_A": [[4.85, 4.35, 7.12], [3.32, 5.76, 7.6], [3.7, 2.76, 7.71], [0.66, 3.65, 8.72], [3.2, 0.24, 8.74], [3.05, 6.72, 8.88], [5.04, 1.54, 8.91], [1.51, 6.43, 9.45], [4.14, 6.16, 10.01], [2.44, 3.78, 10.23], [0.35, 6.21, 10.62], [0.7, 4.8, 11.3], [4.1, 2.15, 10.72], [1.43, 2.04, 10.91], [0.42, 7.44, 11.64], [2.65, 0.34, 11.79], [5.3, 2.79, 12.47], [3.05, 3.94, 12.54], [4.11, 1.1, 13.35], [1.45, 1.06, 13.45], [3.05, 6.56, 13.48], [2.94, 4.98, 13.77], [0.02, 7.51, 14.1], [1.52, 4.69, 14.56], [4.18, 4.6, 14.81], [2.68, 1.78, 15.27], [0.28, 4.31, 15.61], [0.39, 2.73, 15.89], [4.11, 0.18, 15.92], [1.45, 0.14, 16.02], [0.39, 5.34, 16.84], [2.68, 6.47, 16.97], [0.02, 0.96, 17.55], [3.05, 2.09, 17.68], [4.11, 7.29, 18.49], [1.45, 7.25, 18.59], [3.05, 4.7, 18.62], [2.94, 3.12, 18.91], [0.02, 5.65, 19.24], [1.52, 2.83, 19.71], [4.18, 2.74, 19.95], [2.68, 7.97, 20.41], [0.28, 2.45, 20.75], [0.39, 0.87, 21.03], [4.11, 6.37, 21.07], [1.45, 6.33, 21.16], [0.36, 3.43, 22.04], [2.71, 4.71, 22.13], [0.06, 7.11, 22.71], [3.04, 0.19, 22.75], [4.12, 5.44, 23.64], [1.43, 5.4, 23.7], [3.12, 2.78, 23.71], [2.98, 1.21, 23.97], [0.05, 3.88, 24.19], [1.58, 0.88, 24.81], [4.24, 0.76, 24.99], [2.76, 6.84, 26.79], [0.31, 0.81, 25.86], [0.45, 7.58, 26.84], [4.49, 4.74, 27.31], [1.54, 5.01, 27.3], [0.37, 2.05, 26.9], [2.75, 2.64, 27.0], [1.1, 4.7, 38.96], [3.76, 4.7, 38.96], [4.99, 6.71, 37.68], [2.34, 6.71, 37.68], [3.57, 4.7, 36.4], [0.92, 4.7, 36.4], [2.15, 6.71, 35.12], [4.81, 6.71, 35.12], [0.73, 4.7, 33.84], [3.39, 4.7, 33.84], [4.62, 6.71, 32.56], [1.97, 6.71, 32.56], [3.2, 4.7, 31.28], [0.55, 4.7, 31.28], [1.78, 6.71, 30.0], [4.44, 6.71, 30.0], [0.36, 4.7, 28.72], [3.02, 4.7, 28.72], [1.1, 0.68, 38.96], [3.76, 0.68, 38.96], [4.99, 2.69, 37.68], [2.34, 2.69, 37.68], [3.57, 0.68, 36.4], [0.92, 0.68, 36.4], [2.15, 2.69, 35.12], [4.81, 2.69, 35.12], [0.73, 0.68, 33.84], [3.39, 0.68, 33.84], [4.62, 2.69, 32.56], [1.97, 2.69, 32.56], [3.2, 0.68, 31.28], [0.55, 0.68, 31.28], [1.78, 2.69, 30.0], [4.44, 2.69, 30.0], [0.36, 0.68, 28.72], [3.02, 0.68, 28.72]], "relaxed_positions_A": [[4.85, 4.35, 7.12], [3.32, 5.76, 7.6], [3.7, 2.76, 7.71], [0.66, 3.65, 8.72], [3.2, 0.24, 8.74], [3.05, 6.72, 8.88], [5.04, 1.54, 8.91], [1.51, 6.43, 9.45], [4.14, 6.16, 10.01], [2.44, 3.78, 10.23], [0.35, 6.21, 10.62], [0.7, 4.8, 11.3], [4.1, 2.15, 10.72], [1.43, 2.04, 10.91], [0.42, 7.44, 11.64], [2.65, 0.34, 11.79], [5.3, 2.79, 12.47], [3.05, 3.94, 12.54], [4.11, 1.1, 13.35], [1.45, 1.06, 13.45], [3.05, 6.56, 13.48], [2.94, 4.98, 13.77], [0.02, 7.51, 14.1], [1.52, 4.69, 14.56], [4.18, 4.6, 14.81], [2.68, 1.78, 15.27], [0.28, 4.31, 15.61], [0.39, 2.73, 15.89], [4.11, 0.18, 15.92], [1.45, 0.14, 16.02], [0.39, 5.34, 16.84], [2.68, 6.47, 16.97], [0.02, 0.96, 17.55], [3.05, 2.09, 17.68], [4.11, 7.29, 18.49], [1.45, 7.25, 18.59], [3.05, 4.7, 18.62], [2.94, 3.12, 18.91], [0.02, 5.65, 19.24], [1.52, 2.83, 19.71], [4.18, 2.74, 19.95], [2.68, 7.97, 20.41], [0.28, 2.45, 20.75], [0.39, 0.87, 21.03], [4.11, 6.37, 21.07], [1.45, 6.33, 21.16], [0.35, 3.44, 22.04], [2.71, 4.71, 22.14], [0.06, 7.11, 22.71], [3.04, 0.22, 22.72], [4.12, 5.43, 23.64], [1.42, 5.4, 23.69], [3.12, 2.81, 23.7], [2.97, 1.23, 23.95], [0.05, 3.87, 24.19], [1.55, 0.92, 24.76], [4.2, 0.77, 24.98], [2.72, 6.68, 26.84], [0.3, 0.78, 25.81], [0.43, 7.46, 26.67], [4.07, 4.77, 27.46], [1.43, 5.04, 27.55], [0.37, 1.97, 26.91], [2.77, 2.35, 27.25], [1.18, 4.43, 39.15], [3.83, 4.43, 39.15], [5.07, 6.44, 37.87], [2.41, 6.44, 37.87], [3.65, 4.43, 36.59], [0.99, 4.43, 36.59], [2.23, 6.44, 35.31], [4.88, 6.44, 35.31], [0.81, 4.43, 34.03], [3.46, 4.43, 34.03], [4.7, 6.42, 32.72], [2.04, 6.43, 32.74], [3.28, 4.43, 31.46], [0.64, 4.42, 31.35], [1.71, 6.51, 30.17], [4.37, 6.45, 30.19], [0.07, 4.56, 28.72], [2.77, 4.41, 29.0], [1.18, 0.41, 39.15], [3.83, 0.41, 39.15], [5.07, 2.42, 37.87], [2.41, 2.42, 37.87], [3.65, 0.41, 36.59], [0.99, 0.41, 36.59], [2.23, 2.42, 35.31], [4.88, 2.42, 35.31], [0.81, 0.41, 34.03], [3.46, 0.41, 34.03], [4.69, 2.43, 32.7], [2.03, 2.42, 32.73], [3.2, 0.42, 31.49], [0.52, 0.42, 31.38], [1.72, 2.34, 30.13], [4.38, 2.44, 30.13], [0.31, 0.4, 28.58], [3.03, 0.32, 28.94]], "largest_force_eV_per_A": 0.072}, "notes_on_the_results": {"warnings": ["The joined cell has rearranged, moving an atom of Bi in Bi₂SiO₅ by 1.4 Å, and another search could end elsewhere.", "The crystals have begun to react or mix, and the values include that. These atoms have lost at least half of their shortest bonds to their own crystal, and are bonded to the other: 1 O of Bi₂SiO₅ (from Bi to Mn).", "The comparison with measurements had no search of the whole zone, and took every spin–orbit shift from r²SCAN, so it doesn't test how the edges of Bi₂SiO₅ are found here."]}, "run_times": ["structure search with the learned potential PET-MAD and D3 (100 atoms): 266 s on 16 vCPUs (AMD EPYC).", "r²SCAN+rVV10 potentials and edges of a bulk crystal in our DFT code (16 atoms): 6 s on 16 vCPUs (AMD EPYC).", "HSE06 band edges of a bulk crystal in our DFT code (16 atoms): 21 s on 16 vCPUs (AMD EPYC).", "r²SCAN+rVV10 relaxation of a slab in our DFT code, 3 runs (36 to 100 atoms): 80 to 2,919 s each on 16 vCPUs (Intel Xeon).", "r²SCAN+rVV10 single point of a slab in our DFT code (100 atoms): 178 s on 60 vCPUs (AMD EPYC).", "r²SCAN+rVV10 single point of a slab in our DFT code, 2 runs (36 to 64 atoms): 53 to 96 s each on 16 vCPUs (Intel Xeon).", "HSE06 band edges of Bi₂SiO₅, at listed points and over the zone, in our DFT code (16 atoms): 19 s on 16 vCPUs (AMD EPYC).", "HSE06 band edges of Bi₂SiO₅ over the zone, without and with spin–orbit coupling, each started from r²SCAN, in our DFT code (16 atoms): 125 s on 16 vCPUs (Intel Xeon)."]}